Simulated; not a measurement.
{"material": "I4/mmm Bi₂O₂Se(103) on Fm-3m GeTe(110)", "family": "junctions of semiconductors and insulators", "design": {"substrate": "GeTe Fm-3m", "film": "Bi2O2Se", "fit": 1}, "method": "One abrupt interface between two stoichiometric slabs in vacuum, at 0 K, with the film strained to the substrate. Indices are on the axes of each space group's standard setting. Each crystal was relaxed beforehand in r²SCAN+rVV10 in VASP. The learned potential PET-MAD ranked its faces and endings, and with D3 chose the arrangement, and but for magnetic metals and some other magnets set the film's thinning and inner displacements and each slab's far face, which DFT holds as they are. r²SCAN+rVV10 in our DFT code (PAW, 480 eV, dipole correction) relaxed up to 6 Å on each side of the interface, and the same atoms of each slab alone, for up to three pairs of endings. The values are those of the pair with the highest work of separation less the cost of its two cuts, which is the potential's less what the bare slabs gain in DFT. Band edges are those of the unstrained bulk crystals in HSE06, plus any spin–orbit shift, lined up by the atoms' potentials in each slab's middle, and followed to the interface along any field there. The spin–orbit shifts of GeTe and Bi₂O₂Se are HSE06's own, on that build. They're how far the whole zone's edges move, against the mean potential, when the coupling is turned on.", "check_against_measurements": {"summary": "The valence offsets were compared with published measurements on 103 pairs, whatever face was measured, and the conduction offsets on 40, many of them derived from measured gaps. They were 0.91 and 0.93 eV off (root mean square). Half of the valence offsets were within 0.38 eV, but 19 missed by over 1 eV, and the worst by 3.9 eV. Sorted afterwards, those with a face that is said to be made neutral by a partly filled plane, or with a warning of a field, did no better than predicting no change, and those with a gap of over 6 eV were about 1.2 eV off. The work and the dipole are unchecked. About a fifth of the library was added after this comparison: most of its magnets, ordered alloys and semimetals, every crystal of over 24 atoms, and those with Pr, Nd or a noble gas.", "properties": {"valence offset": {"bar": "missed, with a mean error in a change of 0.92 eV, against a bar of 0.35 and 1.76 for predicting no change", "least_change_taken_as_resolved": "0.95 eV"}, "conduction offset": {"bar": "missed, with a mean error in a change of 0.70 eV, against a bar of 0.35 and 1.42 for predicting no change", "least_change_taken_as_resolved": "0.95 eV"}}}, "known_limit": "Our DFT code often warns that a k-mesh, which is shifted off Γ, lacks the crystal's symmetry. For 107 bulk crystals with that warning, the HSE06 gaps were within 0.1 eV of VASP's. Its effect on the slabs is untested.", "warnings": ["Nothing tests how far the two crystals would react in time, or whether this interface could be grown. Other faces, endings or oxygen contents can give very different values."], "caution": "Some of these results are doubtful; see the notes after them.", "substrate": {"formula": "GeTe", "space_group": "Fm-3m", "lattice_lengths_A": [5.945, 5.945, 5.945], "face": "(110)", "cells_in_the_ending": 1, "outer_planes_before_relaxing": "GeTe, GeTe at 2.1 Å", "on_the_relaxed_bare_face": "each element's outermost atom lies at a depth of 0.0 Å for Te and 0.3 Å for Ge", "hse06_gap_eV": 0.26, "r2scan_rvv10_gap_without_spin_orbit_coupling_eV": 0.12, "spin_orbit_coupling_included": true, "bare_ionisation_energy_eV": 4.56, "bare_electron_affinity_eV": 4.3}, "film": {"formula": "Bi2O2Se", "space_group": "I4/mmm", "lattice_lengths_A": [3.884, 3.884, 12.224], "face": "(103)", "cells_in_the_ending": 1, "outer_planes_before_relaxing": "O, BiSe at 0.6 Å, Bi at 0.9 Å, O at 1.4 Å", "on_the_relaxed_bare_face": "each element's outermost atom lies at a depth of 0.0 Å for O, 0.6 Å for Bi and 0.8 Å for Se", "note": "The lattice lengths are the unstrained crystal's, and the bare levels the strained film's.", "hse06_gap_eV": 0.86, "r2scan_rvv10_gap_without_spin_orbit_coupling_eV": 0.85, "spin_orbit_coupling_included": true, "bare_ionisation_energy_eV": 5.44, "bare_electron_affinity_eV": 4.59}, "fit": "3 cells of Bi₂O₂Se(103) on 4 of GeTe(110), with [33-1] along [1-1-1], in 100.0 Å² and 208 atoms; the film is strained by +2.0% and −0.4% in the plane and −0.4% along its normal", "values": {"valence_offset_eV": null, "conduction_offset_eV": null, "work_of_separation_J_per_m2": 0.56, "shortest_distance_across_A": 1.92, "interface_dipole_eV": null, "alignment": null}, "standard_errors": {"valence_offset_eV": null, "conduction_offset_eV": null, "interface_dipole_eV": null}, "definitions": {"valence_offset_eV": "The film's valence edge less the substrate's.", "conduction_offset_eV": "The film's conduction edge less the substrate's.", "work_of_separation_J_per_m2": "The energy to part the interface into two relaxed slabs, with the film still strained.", "shortest_distance_across_A": "The shortest distance between an atom of the substrate and one of the film.", "interface_dipole_eV": "How far joining raises the film's levels against the substrate's, from where a common vacuum level puts them.", "standard_errors": "Rough allowances for tied endings, a field in a slab, charge in r²SCAN's bands or a semimetal's gap on the k-mesh. They aren't statistical, and leave out the method's own error."}, "search": ["the learned potential PET-MAD, with D3's dispersion, relaxed 32 placings, and has a work of separation of 0.61 J/m² for this one", "GeTe ends, before relaxing and in one cell of its face, in GeTe, GeTe at 2.1 Å", "Bi₂O₂Se ends, before relaxing and in one cell of its face, in O, BiSe at 0.6 Å, Bi at 0.9 Å, O at 1.4 Å"], "other_endings": [], "bonding": "shortest distance across 1.92 Å (O–Ge, the film's atom first); contacts within 1.17 times their covalent radii and 0.7 Å of both atoms' shortest: O–Ge 2.0 per nm² at 1.92–2.00 Å, Se–Ge 1.0 per nm² at 2.70 Å, Bi–Te 2.0 per nm² at 3.16–3.32 Å", "structure": {"cell_A": [[8.407, 5.945, 0.0], [-8.407, 5.945, 0.0], [0.0, 0.0, 57.6]], "symbols": "Ge Te Ge Te Ge Te Ge Te Ge Te Ge Te Ge Te Ge Te Ge Te Ge Te Ge Te Ge Te Ge Te Ge Te Ge Te Ge Te Ge Te Ge Te Ge Te Ge Te Ge Te Ge Te Ge Te Ge Te Ge Te Ge Te Ge Te Ge Te Ge Te Ge Te Ge Te Ge Te Ge Te Ge Te Ge Te Ge Te Ge Te Ge Te Ge Te Ge Te Ge Te Ge Te Ge Te Ge Te O Bi Se Bi O O Bi Se Bi O O Bi Se Bi O O Bi Se Bi O O Bi Se Bi O O Bi Se Bi O O Bi Se Bi O O Bi Se Bi O O Bi Se Bi O O Bi Se Bi O O Bi Se Bi O O Bi Se Bi O O Bi Se Bi O O Bi Se Bi O O Bi Se Bi O O Bi Se Bi O O Bi Se Bi O O Bi Se Bi O O Bi Se Bi O O Bi Se Bi O O Bi Se Bi O O Bi Se Bi O O Bi Se Bi O O Bi Se Bi O", "substrate_atoms": 88, "positions_from_the_learned_potential_A": [[-4.2, 6.12, 6.95], [-4.2, 8.83, 6.66], [-2.1, 8.98, 8.55], [-2.1, 5.88, 8.79], [-4.2, 6.14, 11.07], [-4.2, 8.86, 10.99], [-2.1, 8.92, 13.03], [-2.1, 5.94, 13.03], [-4.2, 5.94, 15.13], [-4.2, 8.92, 15.13], [-2.1, 8.92, 17.23], [-2.1, 5.94, 17.23], [-4.2, 5.94, 19.33], [-4.2, 8.92, 19.33], [-2.1, 8.92, 21.43], [-2.1, 5.94, 21.43], [-4.29, 6.1, 23.51], [-4.2, 8.9, 23.43], [-2.05, 8.89, 25.83], [-2.1, 6.01, 25.72], [-4.21, 5.7, 27.48], [4.29, 3.14, 27.74], [0.0, 0.17, 6.95], [0.0, 2.89, 6.66], [2.11, 3.04, 8.55], [-6.3, 5.88, 8.79], [0.0, 0.19, 11.07], [-0.0, 2.92, 10.99], [2.1, 2.97, 13.03], [-6.31, 5.94, 13.03], [0.0, 0.0, 15.13], [0.0, 2.97, 15.13], [2.1, 2.97, 17.23], [-6.31, 5.94, 17.23], [0.0, 0.0, 19.33], [0.0, 2.97, 19.33], [2.1, 2.97, 21.43], [-6.31, 5.94, 21.43], [0.03, 11.72, 23.43], [0.03, 3.03, 23.47], [2.12, 2.94, 25.84], [-6.22, 6.04, 25.64], [0.1, 11.58, 28.4], [-0.01, 2.96, 27.63], [0.0, 6.12, 6.95], [0.0, 8.83, 6.66], [2.11, 8.98, 8.55], [2.1, 5.88, 8.79], [0.0, 6.14, 11.07], [-0.0, 8.86, 10.99], [2.1, 8.92, 13.03], [2.1, 5.94, 13.03], [-0.0, 5.94, 15.13], [0.0, 8.92, 15.13], [2.1, 8.92, 17.23], [2.1, 5.94, 17.23], [-0.0, 5.94, 19.33], [0.0, 8.92, 19.33], [2.1, 8.92, 21.43], [2.1, 5.94, 21.43], [0.15, 5.81, 23.51], [-0.03, 8.97, 23.44], [2.02, 8.84, 25.74], [2.02, 6.02, 25.71], [-0.01, 5.74, 27.61], [-0.05, 8.92, 27.76], [4.21, 6.12, 6.95], [4.21, 8.83, 6.66], [-2.1, 3.04, 8.55], [6.31, 5.88, 8.79], [4.21, 6.14, 11.07], [4.2, 8.86, 10.99], [-2.1, 2.97, 13.03], [6.31, 5.94, 13.03], [4.2, 5.94, 15.13], [4.2, 8.92, 15.13], [-2.1, 2.97, 17.23], [6.31, 5.94, 17.23], [4.2, 5.94, 19.33], [4.2, 8.92, 19.33], [-2.1, 2.97, 21.43], [6.31, 5.94, 21.43], [4.28, 6.07, 23.6], [4.15, 8.89, 23.45], [-1.95, 2.88, 25.68], [6.36, 6.01, 25.61], [5.12, 5.84, 28.08], [-4.22, 2.99, 27.47], [3.07, 6.94, 50.94], [5.24, 6.94, 50.4], [-0.65, 11.02, 50.12], [2.17, 4.7, 50.09], [4.37, 4.99, 49.6], [5.57, 7.01, 48.2], [-0.56, 1.06, 47.8], [2.11, 7.19, 47.58], [4.74, 5.0, 47.29], [6.92, 5.06, 46.81], [-0.13, 1.11, 45.42], [2.12, 5.08, 44.89], [4.75, 7.06, 44.73], [-1.03, 11.0, 44.57], [1.23, 11.02, 44.05], [2.54, 5.07, 42.62], [4.79, 5.08, 42.09], [-0.98, 1.12, 41.94], [1.64, 7.04, 41.77], [3.9, 7.05, 41.25], [5.21, 5.07, 39.83], [-0.95, 11.02, 39.3], [1.68, 5.08, 39.14], [4.31, 7.04, 38.98], [6.56, 7.05, 38.45], [-0.53, 11.02, 37.03], [1.72, 7.06, 36.5], [4.35, 5.08, 36.34], [-1.43, 1.1, 36.18], [0.83, 1.11, 35.65], [2.12, 7.05, 34.24], [4.37, 6.99, 33.78], [6.99, 5.1, 33.44], [1.28, 1.13, 33.36], [3.47, 5.05, 32.9], [4.8, 6.99, 31.45], [-1.48, 1.26, 31.08], [-7.02, 5.13, 30.65], [3.44, 5.03, 30.64], [6.68, 5.77, 29.19], [-5.34, 4.96, 50.94], [-3.17, 4.96, 50.4], [-0.65, 3.09, 50.12], [2.17, 8.66, 50.09], [-4.04, 3.01, 49.6], [-2.84, 5.03, 48.2], [-0.56, 5.02, 47.8], [-6.3, 5.2, 47.58], [-3.67, 3.02, 47.29], [-1.48, 3.08, 46.81], [-0.13, 5.07, 45.42], [2.12, 9.04, 44.89], [-3.65, 5.08, 44.73], [-1.03, 3.08, 44.57], [1.23, 3.09, 44.05], [2.54, 9.03, 42.62], [-3.62, 3.09, 42.09], [-0.98, 5.08, 41.94], [-6.77, 5.06, 41.77], [-4.51, 5.07, 41.25], [-3.2, 3.09, 39.83], [-0.95, 3.09, 39.3], [1.68, 9.05, 39.14], [-4.1, 5.06, 38.98], [-1.84, 5.07, 38.45], [-0.53, 3.09, 37.03], [-6.69, 5.08, 36.5], [-4.05, 3.1, 36.34], [-1.43, 5.06, 36.18], [0.83, 5.07, 35.65], [-6.27, 5.07, 34.2], [-4.06, 5.06, 33.76], [-1.39, 3.13, 33.48], [1.23, 5.03, 33.39], [3.5, 9.02, 32.93], [-3.65, 5.05, 31.47], [-1.49, 4.95, 31.0], [1.46, 3.11, 30.9], [3.81, 8.97, 30.66], [-2.31, 3.08, 30.18], [3.07, 2.98, 50.94], [-3.17, 8.92, 50.4], [-0.65, 7.06, 50.12], [-6.24, 6.68, 50.09], [-4.04, 6.97, 49.6], [-2.84, 9.0, 48.2], [-0.56, 8.98, 47.8], [2.11, 3.22, 47.58], [-3.67, 6.98, 47.29], [-1.48, 7.04, 46.81], [-0.13, 9.03, 45.42], [-6.28, 7.06, 44.89], [-3.65, 9.05, 44.73], [-1.03, 7.04, 44.57], [1.23, 7.05, 44.05], [-5.87, 7.05, 42.62], [-3.62, 7.06, 42.09], [-0.98, 9.05, 41.94], [1.64, 3.08, 41.77], [3.9, 3.09, 41.25], [-3.2, 7.05, 39.83], [-0.95, 7.06, 39.3], [-6.72, 7.06, 39.14], [4.31, 3.08, 38.98], [-1.84, 9.04, 38.45], [-0.53, 7.05, 37.03], [1.72, 3.09, 36.5], [-4.05, 7.06, 36.34], [-1.43, 9.02, 36.18], [0.83, 9.04, 35.65], [2.14, 3.09, 34.25], [-3.99, 9.03, 33.69], [-1.37, 7.12, 33.39], [1.27, 9.01, 33.39], [-4.9, 7.05, 32.86], [-3.54, 9.02, 31.41], [-1.42, 8.64, 30.93], [1.47, 6.98, 30.78], [-4.55, 7.03, 30.55], [-2.26, 6.87, 30.09]], "relaxed_positions_A": [[-4.2, 6.12, 6.95], [-4.2, 8.83, 6.66], [-2.1, 8.98, 8.55], [-2.1, 5.88, 8.79], [-4.2, 6.14, 11.07], [-4.2, 8.86, 10.99], [-2.1, 8.92, 13.03], [-2.1, 5.94, 13.03], [-4.2, 5.94, 15.13], [-4.2, 8.92, 15.13], [-2.1, 8.92, 17.23], [-2.1, 5.94, 17.23], [-4.2, 5.94, 19.33], [-4.2, 8.92, 19.33], [-2.1, 8.92, 21.43], [-2.1, 5.94, 21.43], [-4.28, 5.78, 23.49], [-4.2, 8.96, 23.47], [-2.05, 8.85, 25.84], [-2.11, 5.98, 25.72], [-4.19, 5.67, 27.48], [4.26, 3.11, 27.77], [0.0, 0.17, 6.95], [0.0, 2.89, 6.66], [2.11, 3.04, 8.55], [-6.3, 5.88, 8.79], [0.0, 0.19, 11.07], [-0.0, 2.92, 10.99], [2.1, 2.97, 13.03], [-6.31, 5.94, 13.03], [0.0, 0.0, 15.13], [0.0, 2.97, 15.13], [2.1, 2.97, 17.23], [-6.31, 5.94, 17.23], [0.0, 0.0, 19.33], [0.0, 2.97, 19.33], [2.1, 2.97, 21.43], [-6.31, 5.94, 21.43], [0.04, 11.69, 23.38], [0.03, 2.99, 23.48], [2.14, 2.88, 25.8], [-6.22, 5.98, 25.69], [0.08, 11.54, 28.36], [-0.0, 2.92, 27.6], [0.0, 6.12, 6.95], [0.0, 8.83, 6.66], [2.11, 8.98, 8.55], [2.1, 5.88, 8.79], [0.0, 6.14, 11.07], [-0.0, 8.86, 10.99], [2.1, 8.92, 13.03], [2.1, 5.94, 13.03], [0.0, 5.94, 15.13], [0.0, 8.92, 15.13], [2.1, 8.92, 17.23], [2.1, 5.94, 17.23], [0.0, 5.94, 19.33], [0.0, 8.92, 19.33], [2.1, 8.92, 21.43], [2.1, 5.94, 21.43], [0.14, 5.78, 23.47], [-0.04, 8.94, 23.47], [2.03, 8.78, 25.71], [2.02, 5.96, 25.72], [-0.02, 5.67, 27.57], [-0.06, 8.86, 27.79], [4.21, 6.12, 6.95], [4.21, 8.83, 6.66], [-2.1, 3.04, 8.55], [6.31, 5.88, 8.79], [4.21, 6.14, 11.07], [4.2, 8.86, 10.99], [-2.1, 2.97, 13.03], [6.31, 5.94, 13.03], [4.2, 5.94, 15.13], [4.2, 8.92, 15.13], [-2.1, 2.97, 17.23], [6.31, 5.94, 17.23], [4.2, 5.94, 19.33], [4.2, 8.92, 19.33], [-2.1, 2.97, 21.43], [6.31, 5.94, 21.43], [4.27, 5.77, 23.54], [4.14, 8.95, 23.48], [-1.93, 2.83, 25.66], [6.4, 5.95, 25.63], [5.13, 5.85, 28.04], [-4.22, 2.96, 27.45], [3.08, 6.94, 50.92], [5.26, 6.94, 50.38], [-0.63, 11.01, 50.1], [2.18, 4.69, 50.07], [4.38, 4.99, 49.58], [5.59, 7.01, 48.18], [-0.55, 1.05, 47.78], [2.13, 7.18, 47.56], [4.76, 5.0, 47.27], [6.94, 5.06, 46.79], [-0.12, 1.1, 45.4], [2.14, 5.07, 44.87], [4.77, 7.06, 44.71], [-1.01, 11.0, 44.55], [1.24, 11.01, 44.03], [2.55, 5.07, 42.6], [4.81, 5.07, 42.07], [-0.97, 1.11, 41.92], [1.66, 7.04, 41.75], [3.91, 7.05, 41.23], [5.22, 5.07, 39.81], [-0.93, 11.01, 39.28], [1.7, 5.08, 39.12], [4.32, 7.04, 38.96], [6.58, 7.05, 38.43], [-0.52, 11.01, 37.01], [1.74, 7.05, 36.48], [4.37, 5.08, 36.32], [-1.41, 1.09, 36.16], [0.84, 1.1, 35.63], [2.14, 7.04, 34.23], [4.37, 6.99, 33.71], [7.02, 5.11, 33.45], [1.28, 1.12, 33.34], [3.47, 5.04, 32.85], [4.81, 6.98, 31.42], [-1.51, 1.26, 30.99], [-6.98, 5.11, 30.65], [3.47, 4.98, 30.6], [6.67, 5.74, 29.19], [-5.33, 4.96, 50.92], [-3.15, 4.96, 50.38], [-0.63, 3.09, 50.1], [2.18, 8.66, 50.07], [-4.02, 3.01, 49.58], [-2.82, 5.03, 48.18], [-0.55, 5.01, 47.78], [-6.28, 5.2, 47.56], [-3.65, 3.01, 47.27], [-1.47, 3.08, 46.79], [-0.12, 5.07, 45.4], [2.14, 9.03, 44.87], [-3.64, 5.08, 44.71], [-1.01, 3.07, 44.55], [1.24, 3.09, 44.03], [2.55, 9.03, 42.6], [-3.6, 3.09, 42.07], [-0.97, 5.08, 41.92], [-6.75, 5.05, 41.75], [-4.5, 5.07, 41.23], [-3.19, 3.08, 39.81], [-0.93, 3.09, 39.28], [1.7, 9.04, 39.12], [-4.08, 5.05, 38.96], [-1.83, 5.07, 38.43], [-0.52, 3.08, 37.01], [-6.67, 5.07, 36.48], [-4.04, 3.1, 36.32], [-1.41, 5.05, 36.16], [0.84, 5.07, 35.63], [-6.26, 5.08, 34.2], [-4.06, 5.05, 33.69], [-1.39, 3.15, 33.47], [1.23, 5.02, 33.36], [3.49, 9.02, 32.91], [-3.65, 5.05, 31.42], [-1.51, 4.94, 30.95], [1.47, 3.11, 30.91], [3.75, 8.98, 30.58], [-2.32, 3.07, 30.13], [3.08, 2.97, 50.92], [-3.15, 8.92, 50.38], [-0.63, 7.05, 50.1], [-6.22, 6.67, 50.07], [-4.02, 6.97, 49.58], [-2.82, 8.99, 48.18], [-0.55, 8.98, 47.78], [2.13, 3.22, 47.56], [-3.65, 6.98, 47.27], [-1.47, 7.04, 46.79], [-0.12, 9.03, 45.4], [-6.27, 7.05, 44.87], [-3.64, 9.04, 44.71], [-1.01, 7.04, 44.55], [1.24, 7.05, 44.03], [-5.85, 7.05, 42.6], [-3.6, 7.05, 42.07], [-0.97, 9.04, 41.92], [1.66, 3.07, 41.75], [3.91, 3.09, 41.23], [-3.19, 7.05, 39.81], [-0.93, 7.05, 39.28], [-6.71, 7.06, 39.12], [4.32, 3.07, 38.96], [-1.83, 9.03, 38.43], [-0.52, 7.05, 37.01], [1.74, 3.09, 36.48], [-4.04, 7.06, 36.32], [-1.41, 9.02, 36.16], [0.84, 9.03, 35.63], [2.16, 3.07, 34.24], [-3.98, 9.0, 33.61], [-1.37, 7.11, 33.37], [1.26, 9.0, 33.37], [-4.9, 7.04, 32.81], [-3.53, 9.04, 31.36], [-1.39, 8.63, 30.83], [1.46, 6.99, 30.81], [-4.56, 7.03, 30.46], [-2.27, 6.88, 30.05]], "largest_force_eV_per_A": 0.024}, "notes_on_the_results": {"warnings": ["Spin–orbit coupling may close or invert GeTe's gap, so its edges may be out by a few tenths of an eV.", "The crystals have begun to react or mix, and the values include that. These atoms have lost at least half of their shortest bonds to their own crystal, and are bonded to the other: 1 O of Bi₂O₂Se (from Bi to Ge).", "The comparison with measurements had no search of the whole zone, and took every spin–orbit shift from r²SCAN, so it doesn't test how the edges of GeTe and Bi₂O₂Se are found here."], "why_null": "Values of valence_offset_eV, conduction_offset_eV, interface_dipole_eV and alignment that aren't known to be sound are left out."}, "run_times": ["structure search with the learned potential PET-MAD and D3 (208 atoms): 375 s on 16 vCPUs (AMD EPYC).", "r²SCAN+rVV10 potentials and edges of a bulk crystal in our DFT code, 2 runs (2 to 5 atoms): 3 to 5 s each on 16 vCPUs (AMD EPYC).", "HSE06 band edges of a bulk crystal in our DFT code, 2 runs (2 to 5 atoms): 5 to 6 s each on 16 vCPUs (AMD EPYC).", "r²SCAN+rVV10 relaxation of a slab in our DFT code, 3 runs (88 to 208 atoms): 95 to 842 s each on 16 vCPUs (AMD EPYC).", "r²SCAN+rVV10 single point of a slab in our DFT code, 3 runs (88 to 208 atoms): 39 to 378 s each on 16 vCPUs (AMD EPYC).", "HSE06 band edges of GeTe, at listed points and over the zone, in our DFT code (2 atoms): 10 s on 16 vCPUs (AMD EPYC).", "HSE06 band edges of GeTe over the zone, without and with spin–orbit coupling, each started from r²SCAN, in our DFT code (2 atoms): 27 s on 16 vCPUs (Intel Xeon).", "HSE06 band edges of Bi₂O₂Se, at listed points and over the zone, in our DFT code (5 atoms): 14 s on 16 vCPUs (AMD EPYC).", "HSE06 band edges of Bi₂O₂Se over the zone, without and with spin–orbit coupling, each started from r²SCAN, in our DFT code (5 atoms): 34 s on 16 vCPUs (Intel Xeon)."]}